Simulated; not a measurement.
{"material": "Fd-3m Si(110) on Ia-3 Sc₂O₃(110)", "family": "junctions of semiconductors and insulators", "design": {"substrate": "Sc2O3", "film": "Si", "fit": 1}, "method": "One abrupt interface between two stoichiometric slabs in vacuum, at 0 K, with the film strained to the substrate. Indices are on the axes of each space group's standard setting. Each crystal was relaxed beforehand in r²SCAN+rVV10 in VASP. The learned potential PET-MAD ranked its faces and endings, and with D3 chose the arrangement, and but for magnetic metals and some other magnets set the film's thinning and inner displacements and each slab's far face, which DFT holds as they are. r²SCAN+rVV10 in our DFT code (PAW, 480 eV, dipole correction) relaxed up to 6 Å on each side of the interface, and the same atoms of each slab alone, for up to three pairs of endings. The values are those of the pair with the highest work of separation less the cost of its two cuts, which is the potential's less what the bare slabs gain in DFT. Band edges are those of the unstrained bulk crystals in HSE06, plus any spin–orbit shift from r²SCAN in VASP, lined up by the atoms' potentials in each slab's middle, and followed to the interface along any field there.", "check_against_measurements": {"summary": "The valence offsets were compared with published measurements on 103 pairs, whatever face was measured, and the conduction offsets on 40, many of them derived from measured gaps. They were 0.91 and 0.93 eV off (root mean square). Half of the valence offsets were within 0.38 eV, but 19 missed by over 1 eV, and the worst by 3.9 eV. Sorted afterwards, those with a face that is said to be made neutral by a partly filled plane, or with a warning of a field, did no better than predicting no change, and those with a gap of over 6 eV were about 1.2 eV off. The work and the dipole are unchecked. About a fifth of the library was added after this comparison: most of its magnets, ordered alloys and semimetals, every crystal of over 24 atoms, and those with Pr, Nd or a noble gas.", "properties": {"valence offset": {"bar": "missed, with a mean error in a change of 0.92 eV, against a bar of 0.35 and 1.76 for predicting no change", "least_change_taken_as_resolved": "0.95 eV"}, "conduction offset": {"bar": "missed, with a mean error in a change of 0.70 eV, against a bar of 0.35 and 1.42 for predicting no change", "least_change_taken_as_resolved": "0.95 eV"}}}, "known_limit": "Our DFT code often warns that a k-mesh, which is shifted off Γ, lacks the crystal's symmetry. For 107 bulk crystals with that warning, the HSE06 gaps were within 0.1 eV of VASP's. Its effect on the slabs is untested.", "warnings": ["Only those faces of Sc₂O₃ that have small cells were tried, so it may have one of lower energy.", "Nothing tests how far the two crystals would react in time, or whether this interface could be grown. Other faces, endings or oxygen contents can give very different values."], "caution": "Some of these results are doubtful; see the notes after them.", "substrate": {"formula": "Sc2O3", "space_group": "Ia-3", "lattice_lengths_A": [9.841, 9.841, 9.841], "face": "(110)", "cells_in_the_ending": 1, "outer_planes_before_relaxing": "ScO₃, Sc₃O₂ at 0.4 Å, O at 0.6 Å, Sc₃O₃ at 2.0 Å", "on_the_relaxed_bare_face": "each element's outermost atom lies at a depth of 0.0 Å for O and 0.3 Å for Sc", "hse06_gap_eV": 5.69, "r2scan_rvv10_gap_without_spin_orbit_coupling_eV": 4.42, "spin_orbit_coupling_included": false, "bare_ionisation_energy_eV": 6.65, "bare_electron_affinity_eV": 0.97}, "film": {"formula": "Si", "space_group": "Fd-3m", "lattice_lengths_A": [5.431, 5.431, 5.431], "face": "(110)", "cells_in_the_ending": 1, "outer_planes_before_relaxing": "Si₂, Si₂ at 1.9 Å", "note": "The lattice lengths are the unstrained crystal's, and the bare levels the strained film's.", "hse06_gap_eV": 1.12, "r2scan_rvv10_gap_without_spin_orbit_coupling_eV": 0.72, "spin_orbit_coupling_included": false, "bare_ionisation_energy_eV": 5.83, "bare_electron_affinity_eV": 4.71}, "fit": "6 cells of Si(110) on 2 of Sc₂O₃(110), with [1-1-1] along [001], in 137.0 Å² and 396 atoms; the film is strained by +4.6% and +4.6% in the plane and −2.0% along its normal", "values": {"valence_offset_eV": 3.55, "conduction_offset_eV": -1.02, "work_of_separation_J_per_m2": 1.19, "shortest_distance_across_A": 1.7, "interface_dipole_eV": 2.73, "alignment": "straddling (type I), with the lower conduction edge in Si and the higher valence edge in Si"}, "standard_errors": {}, "definitions": {"valence_offset_eV": "The film's valence edge less the substrate's.", "conduction_offset_eV": "The film's conduction edge less the substrate's.", "work_of_separation_J_per_m2": "The energy to part the interface into two relaxed slabs, with the film still strained.", "shortest_distance_across_A": "The shortest distance between an atom of the substrate and one of the film.", "interface_dipole_eV": "How far joining raises the film's levels against the substrate's, from where a common vacuum level puts them."}, "search": ["the learned potential PET-MAD, with D3's dispersion, relaxed 32 placings of 2 pairs of endings, and has a work of separation of 1.33 J/m² for this one", "Sc₂O₃ ends, before relaxing and in one cell of its face, in ScO₃, Sc₃O₂ at 0.4 Å, O at 0.6 Å, Sc₃O₃ at 2.0 Å", "Si ends, before relaxing and in one cell of its face, in Si₂, Si₂ at 1.9 Å", "the far face of Si, away from the interface, is capped with hydrogen, which the count of atoms includes"], "other_endings": ["in the same DFT with Sc₂O₃ ending in Sc₃O₃, ScO₃ at 0.4 Å, ScO₃ at 1.8 Å, Sc₃O₂ at 2.1 Å, which ranks 0.12 J/m² behind: valence offset +3.38 eV, conduction offset −1.19 eV, dipole +2.70 eV and work of separation 1.06 J/m², with a bare ionisation energy of 6.50 eV for Sc₂O₃ and Si–O nearest across (its joined cell's furthest atom, of O, moved 0.62 Å; less sure, for next to no gap in the joined cell and states deep in a bare slab's gap)"], "bonding": "shortest distance across 1.70 Å (Si–O, the film's atom first); contacts within 1.17 times their covalent radii and 0.7 Å of both atoms' shortest: Si–O 3.7 per nm² at 1.70–1.75 Å, Si–Sc 4.4 per nm² at 2.66–3.16 Å", "structure": {"cell_A": [[5.682, 8.035, 0.0], [-11.364, 8.035, 0.0], [0.0, 0.0, 57.6]], "symbols": "Sc O O O Sc Sc O O O Sc O Sc O O Sc Sc O Sc O O Sc O O O Sc Sc O O O Sc O Sc O O Sc Sc O Sc O O Sc O O O Sc Sc O O O Sc O Sc O O Sc Sc O Sc O O Sc O O O Sc Sc O O O Sc O Sc O O Sc Sc O Sc O O Sc O O O Sc Sc O O O Sc O Sc O O Sc Sc O Sc O O Sc O O O Sc Sc O O O Sc O Sc O O Sc Sc O Sc O O Sc O O O Sc Sc O O O Sc O Sc O O Sc Sc O Sc O O Sc O O O Sc Sc O O O Sc O Sc O O Sc Sc O Sc O O Sc O O O Sc Sc O O O Sc O Sc O O Sc Sc O Sc O O Sc O O O Sc Sc O O O Sc O Sc O O Sc Sc O Sc O O Sc O O O Sc Sc O O O Sc O Sc O O Sc Sc O Sc O O Sc O O O Sc Sc O O O Sc O Sc O O Sc Sc O Sc O O Si Si Si Si Si Si Si Si Si Si Si Si Si Si Si Si Si Si Si Si Si Si Si Si H H Si Si Si Si Si Si Si Si Si Si Si Si Si Si Si Si Si Si Si Si Si Si Si Si H H Si Si Si Si Si Si Si Si Si Si Si Si Si Si Si Si Si Si Si Si Si Si Si Si H H Si Si Si Si Si Si Si Si Si Si Si Si Si Si Si Si Si Si Si Si Si Si Si Si H H Si Si Si Si Si Si Si Si Si Si Si Si Si Si Si Si Si Si Si Si Si Si Si Si H H Si Si Si Si Si Si Si Si Si Si Si Si Si Si Si Si Si Si Si Si Si Si Si Si H H", "substrate_atoms": 240, "positions_from_the_learned_potential_A": [[-6.74, 10.98, 7.24], [0.31, 6.83, 7.12], [0.88, 1.27, 7.13], [-6.11, 9.03, 7.21], [-4.04, 9.32, 7.43], [1.64, 5.37, 7.41], [4.83, 7.36, 7.48], [-4.84, 11.33, 7.44], [-7.8, 12.74, 7.29], [-1.62, 7.32, 7.57], [0.82, 4.05, 8.61], [-7.28, 8.19, 8.63], [-7.83, 10.31, 8.77], [-4.99, 13.75, 8.92], [1.43, 2.04, 8.93], [-7.04, 14.06, 8.87], [2.2, 6.37, 9.03], [-1.22, 3.91, 9.23], [-3.48, 9.86, 9.3], [-9.35, 8.08, 9.29], [1.65, 4.88, 10.5], [4.86, 7.3, 10.55], [-6.51, 8.75, 10.53], [-7.59, 12.83, 10.62], [-7.3, 10.77, 10.74], [-1.64, 6.75, 10.72], [-5.27, 11.19, 10.8], [1.9, 2.85, 10.87], [-0.4, 5.02, 10.87], [-4.48, 9.17, 10.97], [-0.67, 7.93, 12.11], [4.06, 6.17, 12.18], [1.9, 5.99, 12.18], [-0.41, 2.16, 12.36], [-1.42, 4.02, 12.43], [-7.1, 8.04, 12.43], [-5.27, 13.92, 12.51], [-9.74, 9.9, 12.68], [-7.58, 10.08, 12.68], [-5.01, 8.14, 12.75], [-1.22, 6.89, 13.92], [-5.27, 11.06, 14.01], [-7.58, 13.25, 14.01], [-0.41, 4.89, 14.08], [1.62, 5.31, 14.17], [-4.06, 9.33, 14.17], [1.9, 3.25, 14.26], [0.82, 7.31, 14.33], [-10.55, 8.76, 14.34], [-7.31, 11.19, 14.42], [3.66, 8.03, 15.59], [-4.46, 12.2, 15.66], [-2.17, 6.26, 15.66], [-7.85, 9.71, 15.84], [4.26, 6.03, 15.91], [1.42, 2.01, 15.91], [-0.67, 2.34, 15.99], [1.62, 7.89, 16.16], [2.17, 5.8, 16.16], [-6.5, 12.06, 16.23], [-4.06, 8.9, 17.4], [2.02, 3.29, 17.49], [-0.82, 4.74, 17.49], [-10.43, 8.8, 17.56], [-1.62, 6.74, 17.65], [-7.31, 10.76, 17.65], [0.41, 7.17, 17.74], [4.74, 6.84, 17.81], [-6.09, 9.03, 17.82], [1.22, 5.17, 17.9], [-6.35, 11.95, 19.07], [1.22, 2.15, 19.14], [-3.78, 10.0, 19.14], [2.43, 6.17, 19.32], [-7.1, 8.04, 19.39], [-1.42, 4.02, 19.39], [-8.11, 9.9, 19.47], [-6.9, 13.92, 19.64], [-1.9, 6.07, 19.64], [0.67, 4.12, 19.71], [-6.9, 10.91, 20.88], [0.41, 7.04, 20.97], [-10.43, 9.24, 20.97], [-6.09, 8.9, 21.04], [-4.06, 9.33, 21.13], [1.62, 5.31, 21.13], [4.74, 7.27, 21.22], [-4.86, 11.33, 21.29], [-7.7, 12.78, 21.3], [-1.62, 7.17, 21.38], [0.8, 4.01, 22.59], [-7.32, 8.14, 22.6], [-7.83, 10.23, 22.64], [-5.04, 13.74, 22.82], [1.39, 1.96, 22.84], [4.26, 6.04, 22.83], [2.18, 6.37, 22.91], [-1.23, 3.87, 23.08], [-3.52, 9.76, 23.11], [-9.37, 8.03, 23.17], [1.67, 4.88, 24.32], [4.75, 7.31, 24.56], [-6.53, 8.74, 24.62], [-7.59, 12.76, 24.45], [-7.28, 10.74, 24.49], [-1.55, 6.82, 24.61], [-5.28, 11.13, 24.62], [-9.36, 10.81, 24.78], [-0.4, 5.05, 24.83], [-4.41, 9.17, 24.84], [-0.7, 8.08, 26.0], [4.06, 6.01, 26.04], [2.0, 6.19, 25.78], [-0.37, 2.05, 26.11], [-1.13, 3.89, 26.25], [1.32, 7.9, 26.27], [-5.39, 13.64, 26.23], [-9.83, 9.73, 26.38], [-7.71, 9.7, 27.19], [-5.01, 7.88, 27.02], [-3.9, 2.94, 7.24], [-8.21, 6.83, 7.12], [-1.96, 9.31, 7.13], [2.41, 9.03, 7.21], [-1.2, 1.28, 7.43], [-6.88, 5.37, 7.41], [-3.7, 7.36, 7.48], [-2.0, 3.29, 7.44], [-4.96, 4.7, 7.29], [-10.14, 7.32, 7.57], [-2.02, 12.08, 8.61], [1.24, 8.19, 8.63], [0.69, 10.31, 8.77], [-2.15, 5.71, 8.92], [-1.41, 10.08, 8.93], [-4.2, 6.02, 8.87], [-6.32, 6.37, 9.03], [-4.06, 11.95, 9.23], [-0.64, 1.82, 9.3], [-0.83, 8.08, 9.29], [-6.88, 4.88, 10.5], [-3.66, 7.3, 10.55], [2.01, 8.75, 10.53], [-4.75, 4.79, 10.62], [1.22, 10.77, 10.74], [-4.48, 14.79, 10.72], [-2.43, 3.16, 10.8], [-0.94, 10.89, 10.87], [-3.24, 13.06, 10.87], [4.05, 9.17, 10.97], [-9.19, 7.93, 12.11], [-4.46, 6.17, 12.18], [-6.62, 5.99, 12.18], [-3.25, 10.19, 12.36], [-4.26, 12.05, 12.43], [1.42, 8.04, 12.43], [-2.43, 5.88, 12.51], [-1.22, 9.9, 12.68], [0.94, 10.08, 12.68], [3.51, 8.14, 12.75], [-9.74, 6.89, 13.92], [-2.43, 3.02, 14.01], [-4.74, 5.22, 14.01], [-3.25, 12.92, 14.08], [-6.9, 5.31, 14.17], [-1.22, 1.29, 14.17], [-0.94, 11.28, 14.26], [-7.7, 7.31, 14.33], [-2.02, 8.76, 14.34], [-4.46, 3.16, 14.42], [-4.86, 8.03, 15.59], [-1.62, 4.16, 15.66], [-5.01, 14.29, 15.66], [0.67, 9.71, 15.84], [-4.26, 6.03, 15.91], [-1.42, 10.04, 15.91], [-3.51, 10.37, 15.99], [-6.9, 7.89, 16.16], [-6.35, 5.8, 16.16], [-3.66, 4.02, 16.23], [-1.22, 0.86, 17.4], [-0.82, 11.33, 17.49], [-3.66, 12.78, 17.49], [-1.9, 8.8, 17.56], [-4.46, 14.78, 17.65], [1.22, 10.76, 17.65], [-8.11, 7.17, 17.74], [-3.78, 6.84, 17.81], [2.43, 9.03, 17.82], [-7.31, 5.17, 17.9], [-3.51, 3.92, 19.07], [-1.62, 10.19, 19.14], [-0.94, 1.97, 19.14], [-6.09, 6.17, 19.32], [1.42, 8.04, 19.39], [-4.26, 12.05, 19.39], [0.41, 9.9, 19.47], [-4.06, 5.88, 19.64], [-4.74, 14.1, 19.64], [-2.17, 12.15, 19.71], [-4.06, 2.87, 20.88], [-8.11, 7.04, 20.97], [-1.9, 9.24, 20.97], [2.43, 8.9, 21.04], [-1.22, 1.29, 21.13], [-6.9, 5.31, 21.13], [-3.78, 7.27, 21.22], [-2.02, 3.29, 21.29], [-4.86, 4.74, 21.3], [-10.15, 7.17, 21.38], [-2.03, 12.04, 22.53], [1.23, 8.19, 22.6], [0.69, 10.27, 22.63], [-2.15, 5.72, 22.84], [-1.41, 10.06, 22.82], [-4.24, 6.02, 22.82], [-6.33, 6.38, 22.93], [-4.05, 11.92, 23.05], [-0.7, 1.78, 23.13], [-0.82, 8.04, 23.2], [-6.89, 4.88, 24.33], [-3.61, 7.23, 24.64], [1.93, 8.85, 24.52], [-4.7, 4.79, 24.43], [1.21, 10.82, 24.61], [-4.52, 14.73, 24.66], [-2.38, 3.19, 24.77], [-0.87, 10.88, 24.7], [-3.23, 13.05, 24.73], [3.99, 9.19, 24.89], [-9.16, 7.9, 25.89], [-4.5, 6.03, 26.05], [-6.51, 5.96, 26.01], [-3.21, 10.2, 25.98], [-4.25, 12.03, 26.16], [-7.18, 7.83, 26.31], [-2.51, 5.38, 26.83], [-1.3, 9.91, 26.46], [0.7, 10.78, 26.89], [3.18, 8.73, 26.92], [-5.7, 15.46, 49.19], [-1.32, 1.4, 49.19], [-8.51, 9.43, 47.37], [-9.87, 7.42, 47.37], [-5.66, 15.46, 45.5], [-1.36, 1.39, 45.5], [-8.5, 9.42, 43.62], [-9.88, 7.41, 43.62], [-5.66, 15.45, 41.74], [-1.36, 1.39, 41.74], [-8.5, 9.42, 39.86], [-9.88, 7.41, 39.86], [-5.66, 15.45, 37.97], [-1.36, 1.39, 37.97], [-8.5, 9.42, 36.09], [-9.88, 7.41, 36.09], [-5.66, 15.45, 34.21], [-1.36, 1.39, 34.21], [-8.52, 9.45, 32.34], [-9.86, 7.42, 32.33], [-5.68, 15.46, 30.47], [-1.32, 1.39, 30.36], [-8.39, 9.72, 28.73], [-9.62, 7.55, 28.94], [-4.93, 15.46, 50.48], [3.59, 9.44, 50.48], [-0.01, 11.45, 49.19], [-7.01, 5.42, 49.19], [-2.83, 5.42, 47.37], [-4.19, 3.41, 47.37], [0.02, 11.44, 45.5], [-7.04, 5.41, 45.5], [-2.82, 5.41, 43.62], [-4.2, 3.4, 43.62], [0.02, 11.43, 41.74], [-7.04, 5.4, 41.74], [-2.82, 5.41, 39.86], [-4.2, 3.4, 39.86], [0.02, 11.43, 37.97], [-7.04, 5.4, 37.97], [-2.82, 5.41, 36.09], [-4.2, 3.4, 36.09], [0.02, 11.43, 34.21], [-7.04, 5.4, 34.21], [-2.85, 5.39, 32.3], [-4.2, 3.38, 32.29], [0.05, 11.35, 30.38], [-6.92, 5.4, 30.42], [-3.07, 5.39, 28.46], [-4.26, 3.12, 28.39], [0.75, 11.45, 50.48], [-2.09, 13.46, 50.48], [-0.01, 3.41, 49.19], [-1.32, 5.42, 49.19], [2.85, 5.42, 47.37], [1.49, 3.41, 47.37], [0.02, 3.4, 45.5], [-1.36, 5.41, 45.5], [2.86, 5.41, 43.62], [1.48, 3.4, 43.62], [0.02, 3.4, 41.74], [-1.36, 5.4, 41.74], [2.86, 5.41, 39.86], [1.48, 3.4, 39.86], [0.02, 3.4, 37.97], [-1.36, 5.4, 37.97], [2.86, 5.41, 36.09], [1.48, 3.4, 36.09], [0.02, 3.4, 34.21], [-1.36, 5.4, 34.21], [2.86, 5.41, 32.34], [1.44, 3.42, 32.3], [0.01, 3.42, 30.37], [-1.48, 5.37, 30.34], [2.93, 5.44, 28.6], [1.43, 3.58, 28.49], [0.75, 3.41, 50.48], [-2.09, 5.42, 50.48], [-5.7, 7.43, 49.19], [-7.01, 9.44, 49.19], [-2.83, 9.43, 47.37], [-4.19, 7.42, 47.37], [-5.66, 7.42, 45.5], [-7.04, 9.43, 45.5], [-2.82, 9.42, 43.62], [-4.2, 7.41, 43.62], [-5.66, 7.41, 41.74], [-7.04, 9.42, 41.74], [-2.82, 9.42, 39.86], [-4.2, 7.41, 39.86], [-5.66, 7.41, 37.97], [-7.04, 9.42, 37.97], [-2.82, 9.42, 36.09], [-4.2, 7.41, 36.09], [-5.66, 7.41, 34.21], [-7.04, 9.42, 34.21], [-2.84, 9.44, 32.39], [-4.2, 7.43, 32.32], [-5.65, 7.46, 30.42], [-6.95, 9.5, 30.56], [-2.71, 9.54, 28.77], [-4.23, 7.7, 28.52], [-4.93, 7.43, 50.48], [-7.77, 9.44, 50.48], [-0.01, 7.43, 49.19], [-1.32, 9.44, 49.19], [2.85, 9.43, 47.37], [1.49, 7.42, 47.37], [0.02, 7.42, 45.5], [-1.36, 9.43, 45.5], [2.86, 9.42, 43.62], [1.48, 7.41, 43.62], [0.02, 7.41, 41.74], [-1.36, 9.42, 41.74], [2.86, 9.42, 39.86], [1.48, 7.41, 39.86], [0.02, 7.41, 37.97], [-1.36, 9.42, 37.97], [2.86, 9.42, 36.09], [1.48, 7.41, 36.09], [0.02, 7.41, 34.21], [-1.36, 9.42, 34.21], [2.87, 9.41, 32.27], [1.47, 7.39, 32.35], [-0.1, 7.36, 30.56], [-1.33, 9.39, 30.61], [2.85, 9.17, 28.52], [1.54, 7.29, 28.96], [0.75, 7.43, 50.48], [-2.09, 9.44, 50.48], [-5.7, 11.45, 49.19], [-7.01, 13.46, 49.19], [-2.83, 13.45, 47.37], [-4.19, 11.44, 47.37], [-5.66, 11.44, 45.5], [-7.04, 13.45, 45.5], [-2.82, 13.44, 43.62], [-4.2, 11.43, 43.62], [-5.66, 11.43, 41.74], [-7.04, 13.44, 41.74], [-2.82, 13.44, 39.86], [-4.2, 11.43, 39.86], [-5.66, 11.43, 37.97], [-7.04, 13.44, 37.97], [-2.82, 13.44, 36.09], [-4.2, 11.43, 36.09], [-5.66, 11.43, 34.21], [-7.04, 13.44, 34.21], [-2.76, 13.45, 32.3], [-4.16, 11.47, 32.38], [-5.65, 11.51, 30.57], [-7.03, 13.46, 30.49], [-2.97, 13.49, 28.87], [-4.14, 11.44, 28.81], [-4.93, 11.45, 50.48], [3.59, 5.42, 50.48]], "relaxed_positions_A": [[-6.74, 10.98, 7.24], [0.31, 6.83, 7.12], [0.88, 1.27, 7.13], [-6.11, 9.03, 7.21], [-4.04, 9.32, 7.43], [1.64, 5.37, 7.41], [4.83, 7.36, 7.48], [-4.84, 11.33, 7.44], [-7.8, 12.74, 7.29], [-1.62, 7.32, 7.57], [0.82, 4.05, 8.61], [-7.28, 8.19, 8.63], [-7.83, 10.31, 8.77], [-4.99, 13.75, 8.92], [1.43, 2.04, 8.93], [-7.04, 14.06, 8.87], [2.2, 6.37, 9.03], [-1.22, 3.91, 9.23], [-3.48, 9.86, 9.3], [-9.35, 8.08, 9.29], [1.65, 4.88, 10.5], [4.86, 7.3, 10.55], [-6.51, 8.75, 10.53], [-7.59, 12.83, 10.62], [-7.3, 10.77, 10.74], [-1.64, 6.75, 10.72], [-5.27, 11.19, 10.8], [1.9, 2.85, 10.87], [-0.4, 5.02, 10.87], [-4.48, 9.17, 10.97], [-0.67, 7.93, 12.11], [4.06, 6.17, 12.18], [1.9, 5.99, 12.18], [-0.41, 2.16, 12.36], [-1.42, 4.02, 12.43], [-7.1, 8.04, 12.43], [-5.27, 13.92, 12.51], [-9.74, 9.9, 12.68], [-7.58, 10.08, 12.68], [-5.01, 8.14, 12.75], [-1.22, 6.89, 13.92], [-5.27, 11.06, 14.01], [-7.58, 13.25, 14.01], [-0.41, 4.89, 14.08], [1.62, 5.31, 14.17], [-4.06, 9.33, 14.17], [1.9, 3.25, 14.26], [0.82, 7.31, 14.33], [-10.55, 8.76, 14.34], [-7.31, 11.19, 14.42], [3.66, 8.03, 15.59], [-4.46, 12.2, 15.66], [-2.17, 6.26, 15.66], [-7.85, 9.71, 15.84], [4.26, 6.03, 15.91], [1.42, 2.01, 15.91], [-0.67, 2.34, 15.99], [1.62, 7.89, 16.16], [2.17, 5.8, 16.16], [-6.5, 12.06, 16.23], [-4.06, 8.9, 17.4], [2.02, 3.29, 17.49], [-0.82, 4.74, 17.49], [-10.43, 8.8, 17.56], [-1.62, 6.74, 17.65], [-7.31, 10.76, 17.65], [0.41, 7.17, 17.74], [4.74, 6.84, 17.81], [-6.09, 9.03, 17.82], [1.22, 5.17, 17.9], [-6.35, 11.95, 19.07], [1.22, 2.15, 19.14], [-3.78, 10.0, 19.14], [2.43, 6.17, 19.32], [-7.1, 8.04, 19.39], [-1.42, 4.02, 19.39], [-8.11, 9.9, 19.47], [-6.9, 13.92, 19.64], [-1.9, 6.07, 19.64], [0.67, 4.12, 19.71], [-6.9, 10.91, 20.88], [0.41, 7.04, 20.97], [-10.43, 9.24, 20.97], [-6.09, 8.9, 21.04], [-4.06, 9.33, 21.13], [1.62, 5.31, 21.13], [4.74, 7.27, 21.22], [-4.86, 11.33, 21.29], [-7.7, 12.78, 21.3], [-1.62, 7.17, 21.38], [0.81, 4.0, 22.56], [-7.33, 8.15, 22.64], [-7.82, 10.25, 22.64], [-5.04, 13.73, 22.8], [1.39, 1.97, 22.87], [4.25, 6.05, 22.86], [2.17, 6.37, 22.89], [-1.22, 3.87, 23.12], [-3.53, 9.76, 23.1], [-9.36, 8.03, 23.15], [1.68, 4.87, 24.33], [4.75, 7.33, 24.52], [-6.56, 8.74, 24.62], [-7.58, 12.76, 24.45], [-7.29, 10.73, 24.54], [-1.58, 6.79, 24.65], [-5.29, 11.14, 24.64], [-9.37, 10.79, 24.77], [-0.4, 5.03, 24.82], [-4.43, 9.18, 24.88], [-0.72, 8.1, 25.93], [4.05, 6.06, 26.08], [2.0, 6.2, 25.73], [-0.38, 2.08, 26.12], [-1.13, 3.91, 26.29], [1.29, 7.89, 26.25], [-5.4, 13.65, 26.18], [-9.85, 9.74, 26.42], [-7.73, 9.71, 27.18], [-5.01, 7.91, 26.99], [-3.9, 2.94, 7.24], [-8.21, 6.83, 7.12], [-1.96, 9.31, 7.13], [2.41, 9.03, 7.21], [-1.2, 1.28, 7.43], [-6.88, 5.37, 7.41], [-3.7, 7.36, 7.48], [-2.0, 3.29, 7.44], [-4.96, 4.7, 7.29], [-10.14, 7.32, 7.57], [-2.02, 12.08, 8.61], [1.24, 8.19, 8.63], [0.69, 10.31, 8.77], [-2.15, 5.71, 8.92], [-1.41, 10.08, 8.93], [-4.2, 6.02, 8.87], [-6.32, 6.37, 9.03], [-4.06, 11.95, 9.23], [-0.64, 1.82, 9.3], [-0.83, 8.08, 9.29], [-6.88, 4.88, 10.5], [-3.66, 7.3, 10.55], [2.01, 8.75, 10.53], [-4.75, 4.79, 10.62], [1.22, 10.77, 10.74], [-4.48, 14.79, 10.72], [-2.43, 3.16, 10.8], [-0.94, 10.89, 10.87], [-3.24, 13.06, 10.87], [4.05, 9.17, 10.97], [-9.19, 7.93, 12.11], [-4.46, 6.17, 12.18], [-6.62, 5.99, 12.18], [-3.25, 10.19, 12.36], [-4.26, 12.05, 12.43], [1.42, 8.04, 12.43], [-2.43, 5.88, 12.51], [-1.22, 9.9, 12.68], [0.94, 10.08, 12.68], [3.51, 8.14, 12.75], [-9.74, 6.89, 13.92], [-2.43, 3.02, 14.01], [-4.74, 5.22, 14.01], [-3.25, 12.92, 14.08], [-6.9, 5.31, 14.17], [-1.22, 1.29, 14.17], [-0.94, 11.28, 14.26], [-7.7, 7.31, 14.33], [-2.02, 8.76, 14.34], [-4.46, 3.16, 14.42], [-4.86, 8.03, 15.59], [-1.62, 4.16, 15.66], [-5.01, 14.29, 15.66], [0.67, 9.71, 15.84], [-4.26, 6.03, 15.91], [-1.42, 10.04, 15.91], [-3.51, 10.37, 15.99], [-6.9, 7.89, 16.16], [-6.35, 5.8, 16.16], [-3.66, 4.02, 16.23], [-1.22, 0.86, 17.4], [-0.82, 11.33, 17.49], [-3.66, 12.78, 17.49], [-1.9, 8.8, 17.56], [-4.46, 14.78, 17.65], [1.22, 10.76, 17.65], [-8.11, 7.17, 17.74], [-3.78, 6.84, 17.81], [2.43, 9.03, 17.82], [-7.31, 5.17, 17.9], [-3.51, 3.92, 19.07], [-1.62, 10.19, 19.14], [-0.94, 1.97, 19.14], [-6.09, 6.17, 19.32], [1.42, 8.04, 19.39], [-4.26, 12.05, 19.39], [0.41, 9.9, 19.47], [-4.06, 5.88, 19.64], [-4.74, 14.1, 19.64], [-2.17, 12.15, 19.71], [-4.06, 2.87, 20.88], [-8.11, 7.04, 20.97], [-1.9, 9.24, 20.97], [2.43, 8.9, 21.04], [-1.22, 1.29, 21.13], [-6.9, 5.31, 21.13], [-3.78, 7.27, 21.22], [-2.02, 3.29, 21.29], [-4.86, 4.74, 21.3], [-10.15, 7.17, 21.38], [-2.04, 12.03, 22.5], [1.22, 8.19, 22.62], [0.67, 10.28, 22.6], [-2.15, 5.71, 22.82], [-1.42, 10.05, 22.86], [-4.24, 6.03, 22.84], [-6.33, 6.38, 22.91], [-4.06, 11.9, 23.09], [-0.7, 1.78, 23.12], [-0.82, 8.02, 23.19], [-6.88, 4.88, 24.32], [-3.63, 7.24, 24.6], [1.94, 8.87, 24.48], [-4.69, 4.79, 24.42], [1.22, 10.83, 24.62], [-4.52, 14.73, 24.66], [-2.38, 3.19, 24.78], [-0.87, 10.89, 24.69], [-3.22, 13.07, 24.69], [3.99, 9.19, 24.92], [-9.18, 7.93, 25.86], [-4.51, 6.06, 26.05], [-6.49, 6.0, 25.93], [-3.18, 10.24, 25.91], [-4.23, 12.05, 26.19], [-7.23, 7.81, 26.37], [-2.47, 5.47, 26.73], [-1.29, 9.91, 26.48], [0.72, 10.75, 26.83], [3.23, 8.61, 26.89], [-5.69, 15.48, 49.18], [-1.32, 1.42, 49.18], [-8.5, 9.45, 47.36], [-9.86, 7.44, 47.36], [-5.65, 15.47, 45.49], [-1.35, 1.41, 45.49], [-8.49, 9.44, 43.61], [-9.87, 7.43, 43.61], [-5.65, 15.46, 41.73], [-1.35, 1.4, 41.73], [-8.49, 9.44, 39.85], [-9.87, 7.43, 39.85], [-5.65, 15.46, 37.96], [-1.35, 1.4, 37.96], [-8.49, 9.44, 36.08], [-9.87, 7.43, 36.08], [-5.65, 15.46, 34.2], [-1.35, 1.4, 34.2], [-8.52, 9.46, 32.32], [-9.83, 7.42, 32.29], [-5.71, 15.47, 30.43], [-1.33, 1.4, 30.33], [-8.39, 9.72, 28.75], [-9.51, 7.48, 29.04], [-4.92, 15.48, 50.47], [3.6, 9.45, 50.47], [-0.0, 11.46, 49.18], [-7.0, 5.43, 49.18], [-2.82, 5.43, 47.36], [-4.18, 3.42, 47.36], [0.03, 11.45, 45.49], [-7.03, 5.43, 45.49], [-2.81, 5.42, 43.61], [-4.19, 3.41, 43.61], [0.03, 11.45, 41.73], [-7.03, 5.42, 41.73], [-2.81, 5.42, 39.85], [-4.19, 3.41, 39.85], [0.03, 11.45, 37.96], [-7.03, 5.42, 37.96], [-2.81, 5.42, 36.08], [-4.19, 3.41, 36.08], [0.03, 11.45, 34.2], [-7.03, 5.42, 34.2], [-2.84, 5.4, 32.28], [-4.2, 3.39, 32.27], [0.08, 11.36, 30.33], [-6.93, 5.4, 30.38], [-3.04, 5.42, 28.39], [-4.19, 3.09, 28.32], [0.76, 11.46, 50.47], [-2.08, 13.47, 50.47], [-0.0, 3.42, 49.18], [-1.32, 5.43, 49.18], [2.86, 5.43, 47.36], [1.5, 3.42, 47.36], [0.03, 3.42, 45.49], [-1.35, 5.43, 45.49], [2.87, 5.42, 43.61], [1.49, 3.41, 43.61], [0.03, 3.41, 41.73], [-1.35, 5.42, 41.73], [2.87, 5.42, 39.85], [1.49, 3.41, 39.85], [0.03, 3.41, 37.96], [-1.35, 5.42, 37.96], [2.87, 5.42, 36.08], [1.49, 3.41, 36.08], [0.03, 3.41, 34.2], [-1.35, 5.42, 34.2], [2.86, 5.43, 32.35], [1.45, 3.44, 32.29], [0.01, 3.43, 30.37], [-1.45, 5.39, 30.34], [2.98, 5.45, 28.59], [1.46, 3.6, 28.51], [0.76, 3.43, 50.47], [-2.08, 5.43, 50.47], [-5.69, 7.44, 49.18], [-7.0, 9.45, 49.18], [-2.82, 9.45, 47.36], [-4.18, 7.44, 47.36], [-5.65, 7.43, 45.49], [-7.03, 9.44, 45.49], [-2.81, 9.44, 43.61], [-4.19, 7.43, 43.61], [-5.65, 7.43, 41.73], [-7.03, 9.44, 41.73], [-2.81, 9.44, 39.85], [-4.19, 7.43, 39.85], [-5.65, 7.43, 37.96], [-7.03, 9.44, 37.96], [-2.81, 9.44, 36.08], [-4.19, 7.43, 36.08], [-5.65, 7.43, 34.2], [-7.03, 9.44, 34.2], [-2.81, 9.45, 32.38], [-4.18, 7.44, 32.3], [-5.64, 7.46, 30.39], [-6.94, 9.5, 30.56], [-2.73, 9.59, 28.74], [-4.22, 7.74, 28.5], [-4.92, 7.44, 50.47], [-7.76, 9.45, 50.47], [-0.0, 7.44, 49.18], [-1.32, 9.45, 49.18], [2.86, 9.45, 47.36], [1.5, 7.44, 47.36], [0.03, 7.43, 45.49], [-1.35, 9.44, 45.49], [2.87, 9.44, 43.61], [1.49, 7.43, 43.61], [0.03, 7.43, 41.73], [-1.35, 9.44, 41.73], [2.87, 9.44, 39.85], [1.49, 7.43, 39.85], [0.03, 7.43, 37.96], [-1.35, 9.44, 37.96], [2.87, 9.44, 36.08], [1.49, 7.43, 36.08], [0.03, 7.43, 34.2], [-1.35, 9.44, 34.2], [2.87, 9.42, 32.25], [1.47, 7.4, 32.34], [-0.08, 7.39, 30.55], [-1.34, 9.41, 30.57], [2.85, 9.09, 28.5], [1.42, 7.25, 28.83], [0.76, 7.44, 50.47], [-2.08, 9.45, 50.47], [-5.69, 11.46, 49.18], [-7.0, 13.47, 49.18], [-2.82, 13.46, 47.36], [-4.18, 11.46, 47.36], [-5.65, 11.45, 45.49], [-7.03, 13.46, 45.49], [-2.81, 13.45, 43.61], [-4.19, 11.45, 43.61], [-5.65, 11.45, 41.73], [-7.03, 13.45, 41.73], [-2.81, 13.45, 39.85], [-4.19, 11.45, 39.85], [-5.65, 11.45, 37.96], [-7.03, 13.45, 37.96], [-2.81, 13.45, 36.08], [-4.19, 11.45, 36.08], [-5.65, 11.45, 34.2], [-7.03, 13.45, 34.2], [-2.74, 13.44, 32.28], [-4.15, 11.46, 32.38], [-5.64, 11.51, 30.58], [-7.04, 13.45, 30.5], [-2.85, 13.46, 28.66], [-4.19, 11.46, 28.79], [-4.92, 11.46, 50.47], [3.6, 5.43, 50.47]], "largest_force_eV_per_A": 0.067}, "notes_on_the_results": {"warnings": ["Alone, the slab of Si has states deep in its gap, as a face that isn't fully reconstructed does. Its bare levels, the dipole and the work may therefore be far from a real surface's, and so may the line-up where the crystals hardly bond."]}, "run_times": ["structure search with the learned potential PET-MAD and D3 (396 atoms): 1,481 s on 16 vCPUs (AMD EPYC).", "r²SCAN+rVV10 potentials and edges of a bulk crystal in our DFT code, 2 runs (2 to 40 atoms): 5 to 10 s each on 16 vCPUs (Intel Xeon).", "HSE06 band edges of a bulk crystal in our DFT code (40 atoms): 41 s on 60 vCPUs (AMD EPYC).", "HSE06 band edges of a bulk crystal in our DFT code (2 atoms): 6 s on 16 vCPUs (Intel Xeon).", "r²SCAN+rVV10 relaxation of a slab in our DFT code, 5 runs (156 to 396 atoms): 253 to 2,425 s each on 16 vCPUs (AMD EPYC, Intel Xeon).", "r²SCAN+rVV10 single point of a slab in our DFT code, 5 runs (156 to 396 atoms): 46 to 435 s each on 16 vCPUs (AMD EPYC)."]}